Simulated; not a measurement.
{"formula": "ZnGeTeO6", "space_group": "P-31c", "property": "effective masses", "method": {"name": "r²SCAN without spin–orbit coupling or phonons, as the bare bands' conductivity masses, averaged over each edge's carriers at 300 K", "program": "The DFT code and BoltzTraP2 26.3.1"}, "notes": ["A carrier's mass is the harmonic mean over directions.", "The distance to the next band is the least at one k-point, among the states within 0.1 eV of the edge.", "Coordinates of k are in the reciprocal axes of the conventional cell.", "The remaining notes are on the crystal's structure and ground state.", "The gap in r²SCAN is typically 20 to 30% too narrow, by our tests."], "caution": "Some of these results are doubtful; see the notes after them.", "structure": {"cell": {"a": 4.982, "c": 9.026}, "sites": [["Zn", "2b", 0, 0, 0], ["Ge", "2c", "1/3", "2/3", 0.25], ["Te", "2d", "2/3", "1/3", 0.25], ["O", "12i", -0.0048, 0.355, 0.6347]], "relaxed_in": "r²SCAN", "starting_structure": "a guess, made by putting other elements into a known structure and scaling its cell"}, "values": {"electron_mass_mₑ": 0.29, "electron_masses_by_direction_mₑ": {"in the ab plane": 0.28, "along c": 0.34}, "electron_density_of_states_mass_mₑ": 0.29, "effective_density_of_conduction_states_at_300_K_per_cm3": 3.9e+18, "conduction_bottom_at": "Γ", "distance_to_the_next_conduction_band_eV": 1.63, "hole_mass_mₑ": 4.1, "hole_masses_by_direction_mₑ": {"in the ab plane": 14, "along c": 1.7}, "hole_density_of_states_mass_mₑ": 13, "effective_density_of_valence_states_at_300_K_per_cm3": 1.2e+21, "valence_top_at": "near k = (0.67, −0.33, 0.35)", "distance_to_the_next_valence_band_eV": 0.0}, "ground_state": {"method": "r²SCAN", "program": "dft", "energy_above_hull_meV_per_atom": 9, "magnetic_order": "none"}, "notes_on_the_results": {"notes": ["HSE06 puts the valence top near k = (0.6, −0.2, 0.33), so the holes' masses may differ from these."], "on_the_method": {"known_error": "We have no test on bands as narrow as its holes', whose masses depend strongly on the functional, and whose real carriers often hop as small polarons, while in our tests the electrons' masses of 12 semiconductors were 8% off HSE06's."}}, "run_times": {"this_property": ["r²SCAN single point with band energies, 3 runs (18 atoms, 75 k-points): from 7 s (bands at 1 k-point) to 18 s (bands at 44 k-points) on 4 vCPUs (Intel Xeon), summing to 34 s.", "r²SCAN single point with band energies, 4 runs (18 atoms, 75 k-points): from 22 s (bands at 256 k-points) to 27 s (bands at 320 k-points) on 16 vCPUs, summing to 98 s.", "BoltzTraP2, band interpolation and Boltzmann transport (18 atoms, 7 bands, 561 irreducible k-points): 32 s on 4 vCPUs (AMD EPYC).", "Together these used 31 vCPU-minutes."]}}